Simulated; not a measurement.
{"material": "P-3m1 HfS₂(0001) on F-43m GaN(110)", "family": "junctions of semiconductors and insulators", "design": {"substrate": "GaN F-43m", "film": "HfS2", "fit": 1}, "method": "One abrupt interface between two stoichiometric slabs in vacuum, at 0 K, with the film strained to the substrate. Indices are on the axes of each space group's standard setting. Each crystal was relaxed beforehand in r²SCAN+rVV10 in VASP. The learned potential PET-MAD ranked its faces and endings, and with D3 chose the arrangement, and but for magnetic metals and some other magnets set the film's thinning and inner displacements and each slab's far face, which DFT holds as they are. r²SCAN+rVV10 in our DFT code (PAW, 480 eV, dipole correction) relaxed up to 6 Å on each side of the interface, and the same atoms of each slab alone, for up to three pairs of endings. The values are those of the pair with the highest work of separation less the cost of its two cuts, which is the potential's less what the bare slabs gain in DFT. Band edges are those of the unstrained bulk crystals in HSE06, plus any spin–orbit shift from r²SCAN in VASP, lined up by the atoms' potentials in each slab's middle, and followed to the interface along any field there.", "check_against_measurements": {"summary": "The valence offsets were compared with published measurements on 103 pairs, whatever face was measured, and the conduction offsets on 40, many of them derived from measured gaps. They were 0.91 and 0.93 eV off (root mean square). Half of the valence offsets were within 0.38 eV, but 19 missed by over 1 eV, and the worst by 3.9 eV. Sorted afterwards, those with a face that is said to be made neutral by a partly filled plane, or with a warning of a field, did no better than predicting no change, and those with a gap of over 6 eV were about 1.2 eV off. The work and the dipole are unchecked. About a fifth of the library was added after this comparison: most of its magnets, ordered alloys and semimetals, every crystal of over 24 atoms, and those with Pr, Nd or a noble gas.", "properties": {"valence offset": {"bar": "missed, with a mean error in a change of 0.92 eV, against a bar of 0.35 and 1.76 for predicting no change", "least_change_taken_as_resolved": "0.95 eV"}, "conduction offset": {"bar": "missed, with a mean error in a change of 0.70 eV, against a bar of 0.35 and 1.42 for predicting no change", "least_change_taken_as_resolved": "0.95 eV"}}}, "known_limit": "Our DFT code often warns that a k-mesh, which is shifted off Γ, lacks the crystal's symmetry. For 107 bulk crystals with that warning, the HSE06 gaps were within 0.1 eV of VASP's. Its effect on the slabs is untested.", "warnings": ["Nothing tests how far the two crystals would react in time, or whether this interface could be grown. Other faces, endings or oxygen contents can give very different values."], "substrate": {"formula": "GaN", "space_group": "F-43m", "lattice_lengths_A": [4.497, 4.497, 4.497], "face": "(110)", "cells_in_the_ending": 1, "outer_planes_before_relaxing": "GaN, GaN at 1.6 Å", "on_the_relaxed_bare_face": "each element's outermost atom lies at a depth of 0.0 Å for N and 0.2 Å for Ga", "hse06_gap_eV": 3.0, "r2scan_rvv10_gap_without_spin_orbit_coupling_eV": 2.14, "spin_orbit_coupling_included": true, "bare_ionisation_energy_eV": 6.66, "bare_electron_affinity_eV": 3.66}, "film": {"formula": "HfS2", "space_group": "P-3m1", "lattice_lengths_A": [3.63, 3.63, 5.885], "face": "(0001)", "cells_in_the_ending": 1, "outer_planes_before_relaxing": "S, Hf at 1.4 Å, S at 2.9 Å", "on_the_relaxed_bare_face": "each element's outermost atom lies at a depth of 0.0 Å for S and 1.4 Å for Hf", "note": "The lattice lengths are the unstrained crystal's, and the bare levels the strained film's.", "hse06_gap_eV": 1.85, "r2scan_rvv10_gap_without_spin_orbit_coupling_eV": 1.33, "spin_orbit_coupling_included": true, "bare_ionisation_energy_eV": 6.83, "bare_electron_affinity_eV": 4.99}, "fit": "5 cells of HfS₂(0001) on 4 of GaN(110), with [1-100] along [1-10], in 57.2 Å² and 156 atoms; the film is strained by +1.1% and −0.9% in the plane and +0.1% along its normal", "values": {"valence_offset_eV": -0.59, "conduction_offset_eV": -1.75, "work_of_separation_J_per_m2": 0.4, "shortest_distance_across_A": 2.81, "interface_dipole_eV": -0.42, "alignment": "staggered (type II), with the lower conduction edge in HfS₂ and the higher valence edge in GaN"}, "standard_errors": {}, "definitions": {"valence_offset_eV": "The film's valence edge less the substrate's.", "conduction_offset_eV": "The film's conduction edge less the substrate's.", "work_of_separation_J_per_m2": "The energy to part the interface into two relaxed slabs, with the film still strained.", "shortest_distance_across_A": "The shortest distance between an atom of the substrate and one of the film.", "interface_dipole_eV": "How far joining raises the film's levels against the substrate's, from where a common vacuum level puts them."}, "search": ["the learned potential PET-MAD, with D3's dispersion, relaxed 32 placings, and has a work of separation of 0.52 J/m² for this one", "GaN ends, before relaxing and in one cell of its face, in GaN, GaN at 1.6 Å", "HfS₂ ends, before relaxing and in one cell of its face, in S, Hf at 1.4 Å, S at 2.9 Å"], "other_endings": [], "bonding": "shortest distance across 2.81 Å (S–Ga, the film's atom first); contacts within 1.17 times their covalent radii and 0.7 Å of both atoms' shortest: none", "structure": {"cell_A": [[-6.359, 0.0, 0.0], [-3.18, -8.993, 0.0], [0.0, 0.0, 53.76]], "symbols": "Ga N Ga N Ga N Ga N Ga N Ga N Ga N Ga N Ga N Ga N Ga N Ga N Ga N Ga N Ga N Ga N Ga N Ga N Ga N Ga N Ga N Ga N Ga N Ga N Ga N Ga N Ga N Ga N Ga N Ga N Ga N Ga N Ga N Ga N Ga N Ga N Ga N Ga N Ga N Ga N Ga N Ga N Ga N Ga N Ga N Ga N Ga N Ga N S Hf S S Hf S S Hf S S Hf S S Hf S S Hf S S Hf S S Hf S S Hf S S Hf S S Hf S S Hf S S Hf S S Hf S S Hf S S Hf S S Hf S S Hf S S Hf S S Hf S", "substrate_atoms": 96, "positions_from_the_learned_potential_A": [[-4.77, -2.03, 6.83], [-3.18, -1.13, 6.61], [-6.36, -4.48, 8.16], [-4.77, -3.38, 8.2], [-4.77, -2.24, 9.81], [-6.36, -1.11, 9.79], [-6.36, -4.5, 11.38], [-4.77, -3.37, 11.38], [-4.77, -2.25, 12.97], [-6.36, -1.12, 12.97], [-3.18, -4.5, 14.56], [-4.77, -3.37, 14.56], [-4.77, -2.25, 16.15], [-3.18, -1.12, 16.15], [-6.36, -4.5, 17.74], [-4.77, -3.37, 17.74], [-4.77, -2.25, 19.33], [-6.36, -1.13, 19.32], [-6.36, -4.49, 20.89], [-4.77, -3.37, 20.9], [-4.77, -2.24, 22.54], [-6.37, -1.14, 22.52], [-6.37, -4.29, 23.87], [-4.77, -3.41, 24.05], [-1.59, -2.03, 6.83], [-6.36, -1.13, 6.61], [-3.18, -4.48, 8.16], [-1.59, -3.38, 8.2], [-1.59, -2.24, 9.81], [-3.18, -1.11, 9.79], [-3.18, -4.5, 11.38], [-1.59, -3.37, 11.38], [-1.59, -2.25, 12.97], [-3.18, -1.12, 12.97], [-6.36, -4.5, 14.56], [-1.59, -3.37, 14.56], [-1.59, -2.25, 16.15], [-6.36, -1.12, 16.15], [-3.18, -4.5, 17.74], [-1.59, -3.37, 17.74], [-1.59, -2.25, 19.33], [-3.18, -1.13, 19.32], [-3.18, -4.49, 20.92], [-1.59, -3.37, 20.9], [-1.6, -2.24, 22.54], [-3.19, -1.14, 22.49], [-3.19, -4.36, 23.99], [-1.6, -3.41, 24.05], [-4.77, -6.53, 6.83], [-3.18, -5.63, 6.61], [-6.36, -8.98, 8.16], [-4.77, -7.88, 8.2], [-4.77, -6.74, 9.81], [-6.36, -5.61, 9.79], [-3.18, 0.0, 11.38], [-4.77, -7.87, 11.38], [-4.77, -6.74, 12.97], [-6.36, -5.62, 12.97], [-0.0, 0.0, 14.56], [-4.77, -7.87, 14.56], [-4.77, -6.74, 16.15], [-3.18, -5.62, 16.15], [-3.18, 0.0, 17.74], [-4.77, -7.87, 17.74], [-4.77, -6.75, 19.33], [-6.36, -5.63, 19.31], [-6.36, -8.99, 20.9], [-4.77, -7.87, 20.9], [-4.77, -6.74, 22.53], [-6.37, -5.64, 22.48], [-6.37, -8.81, 23.9], [-4.79, -7.89, 24.05], [-7.95, -6.53, 6.83], [-6.36, -5.63, 6.61], [-3.18, -8.98, 8.16], [-7.95, -7.88, 8.2], [-7.95, -6.74, 9.81], [-3.18, -5.61, 9.79], [0.0, 0.0, 11.38], [-7.95, -7.87, 11.38], [-7.95, -6.74, 12.97], [-3.18, -5.62, 12.97], [-3.18, 0.0, 14.56], [-7.95, -7.87, 14.56], [-7.95, -6.74, 16.15], [-6.36, -5.62, 16.15], [0.0, 0.0, 17.74], [-7.95, -7.87, 17.74], [-7.95, -6.74, 19.33], [-3.18, -5.62, 19.33], [-0.0, -0.0, 20.92], [-7.95, -7.87, 20.9], [-7.96, -6.74, 22.53], [-3.19, -5.64, 22.51], [-3.19, -8.81, 23.96], [-7.95, -7.89, 24.05], [-5.43, -5.2, 47.15], [-4.36, -3.4, 45.72], [-6.47, -3.4, 44.29], [-5.4, -5.2, 41.28], [-4.33, -3.4, 39.85], [-6.44, -3.4, 38.41], [-5.4, -5.2, 35.39], [-4.33, -3.4, 33.95], [-6.44, -3.4, 32.52], [-5.3, -5.2, 29.52], [-4.27, -3.38, 28.08], [-6.4, -3.4, 26.73], [-8.61, -7.0, 47.15], [-7.54, -5.2, 45.72], [-3.29, -5.2, 44.29], [-8.58, -7.0, 41.28], [-7.51, -5.2, 39.85], [-3.26, -5.2, 38.41], [-8.58, -7.0, 35.39], [-7.51, -5.2, 33.95], [-3.26, -5.2, 32.52], [-8.55, -7.0, 29.52], [-7.43, -5.2, 28.14], [-3.19, -5.2, 26.6], [-5.43, -1.6, 47.15], [-7.54, -8.8, 45.72], [-3.29, -8.8, 44.29], [-5.4, -1.6, 41.28], [-7.51, -8.8, 39.85], [-3.26, -8.8, 38.41], [-5.4, -1.6, 35.39], [-7.51, -8.8, 33.95], [-3.26, -8.8, 32.52], [-5.33, -1.6, 29.54], [-7.43, -8.79, 28.13], [-3.19, -8.85, 26.68], [-5.43, -8.79, 47.15], [-4.36, -7.0, 45.72], [-6.47, -7.0, 44.29], [-5.4, -8.8, 41.28], [-4.33, -7.0, 39.85], [-6.44, -7.0, 38.41], [-5.4, -8.8, 35.39], [-4.33, -7.0, 33.95], [-6.44, -7.0, 32.52], [-5.33, -8.78, 29.54], [-4.28, -7.0, 28.07], [-6.4, -6.98, 26.68], [-2.25, -3.4, 47.15], [-1.18, -1.61, 45.72], [-3.29, -1.6, 44.29], [-2.22, -3.4, 41.28], [-1.15, -1.61, 39.85], [-3.26, -1.61, 38.41], [-2.22, -3.4, 35.39], [-1.15, -1.61, 33.95], [-3.26, -1.61, 32.52], [-2.2, -3.41, 29.55], [-1.1, -1.63, 28.15], [-3.19, -1.57, 26.63]], "relaxed_positions_A": [[-4.77, -2.03, 6.83], [-3.18, -1.13, 6.61], [-6.36, -4.48, 8.16], [-4.77, -3.38, 8.2], [-4.77, -2.24, 9.81], [-6.36, -1.11, 9.79], [-6.36, -4.5, 11.38], [-4.77, -3.37, 11.38], [-4.77, -2.25, 12.97], [-6.36, -1.12, 12.97], [-3.18, -4.5, 14.56], [-4.77, -3.37, 14.56], [-4.77, -2.25, 16.15], [-3.18, -1.12, 16.15], [-6.36, -4.5, 17.74], [-4.77, -3.37, 17.74], [-4.77, -2.25, 19.33], [-6.36, -1.13, 19.33], [-6.36, -4.49, 20.89], [-4.77, -3.37, 20.91], [-4.77, -2.24, 22.54], [-6.36, -1.14, 22.52], [-6.36, -4.29, 23.86], [-4.77, -3.39, 24.08], [-1.59, -2.03, 6.83], [-6.36, -1.13, 6.61], [-3.18, -4.48, 8.16], [-1.59, -3.38, 8.2], [-1.59, -2.24, 9.81], [-3.18, -1.11, 9.79], [-3.18, -4.5, 11.38], [-1.59, -3.37, 11.38], [-1.59, -2.25, 12.97], [-3.18, -1.12, 12.97], [-6.36, -4.5, 14.56], [-1.59, -3.37, 14.56], [-1.59, -2.25, 16.15], [-6.36, -1.12, 16.15], [-3.18, -4.5, 17.74], [-1.59, -3.37, 17.74], [-1.59, -2.25, 19.33], [-3.18, -1.13, 19.32], [-3.18, -4.49, 20.91], [-1.59, -3.37, 20.91], [-1.6, -2.24, 22.54], [-3.18, -1.14, 22.5], [-3.18, -4.33, 23.94], [-1.6, -3.39, 24.08], [-4.77, -6.53, 6.83], [-3.18, -5.63, 6.61], [-6.36, -8.98, 8.16], [-4.77, -7.88, 8.2], [-4.77, -6.74, 9.81], [-6.36, -5.61, 9.79], [-3.18, 0.0, 11.38], [-4.77, -7.87, 11.38], [-4.77, -6.74, 12.97], [-6.36, -5.62, 12.97], [0.0, 0.0, 14.56], [-4.77, -7.87, 14.56], [-4.77, -6.74, 16.15], [-3.18, -5.62, 16.15], [-3.18, 0.0, 17.74], [-4.77, -7.87, 17.74], [-4.77, -6.75, 19.33], [-6.36, -5.63, 19.32], [-6.36, -8.99, 20.89], [-4.77, -7.87, 20.91], [-4.77, -6.74, 22.53], [-6.36, -5.64, 22.49], [-6.36, -8.8, 23.88], [-4.78, -7.88, 24.08], [-7.95, -6.53, 6.83], [-6.36, -5.63, 6.61], [-3.18, -8.98, 8.16], [-7.95, -7.88, 8.2], [-7.95, -6.74, 9.81], [-3.18, -5.61, 9.79], [0.0, 0.0, 11.38], [-7.95, -7.87, 11.38], [-7.95, -6.74, 12.97], [-3.18, -5.62, 12.97], [-3.18, 0.0, 14.56], [-7.95, -7.87, 14.56], [-7.95, -6.74, 16.15], [-6.36, -5.62, 16.15], [0.0, 0.0, 17.74], [-7.95, -7.87, 17.74], [-7.95, -6.75, 19.33], [-3.18, -5.62, 19.33], [-0.0, 0.0, 20.9], [-7.95, -7.87, 20.91], [-7.95, -6.74, 22.53], [-3.18, -5.64, 22.52], [-3.19, -8.79, 23.92], [-7.95, -7.88, 24.08], [-5.4, -5.19, 47.23], [-4.34, -3.4, 45.79], [-6.44, -3.4, 44.36], [-5.38, -5.2, 41.35], [-4.31, -3.4, 39.92], [-6.41, -3.4, 38.48], [-5.38, -5.2, 35.46], [-4.31, -3.4, 34.03], [-6.41, -3.4, 32.59], [-5.3, -5.2, 29.57], [-4.27, -3.38, 28.11], [-6.4, -3.4, 26.77], [-8.58, -6.99, 47.23], [-7.52, -5.2, 45.79], [-3.27, -5.19, 44.36], [-8.56, -7.0, 41.35], [-7.48, -5.2, 39.92], [-3.24, -5.2, 38.48], [-8.56, -7.0, 35.46], [-7.48, -5.2, 34.03], [-3.24, -5.2, 32.59], [-8.55, -7.0, 29.58], [-7.42, -5.2, 28.19], [-3.18, -5.2, 26.66], [-5.4, -1.6, 47.23], [-7.52, -8.8, 45.79], [-3.27, -8.79, 44.36], [-5.38, -1.6, 41.35], [-7.48, -8.8, 39.92], [-3.24, -8.8, 38.48], [-5.38, -1.6, 35.46], [-7.48, -8.8, 34.03], [-3.24, -8.8, 32.59], [-5.32, -1.6, 29.59], [-7.43, -8.79, 28.18], [-3.19, -8.84, 26.73], [-5.4, -8.79, 47.23], [-4.34, -7.0, 45.79], [-6.44, -6.99, 44.36], [-5.38, -8.8, 41.35], [-4.31, -7.0, 39.92], [-6.41, -7.0, 38.48], [-5.38, -8.8, 35.46], [-4.31, -7.0, 34.03], [-6.41, -7.0, 32.59], [-5.32, -8.78, 29.59], [-4.28, -7.0, 28.1], [-6.4, -6.98, 26.73], [-2.23, -3.39, 47.23], [-1.16, -1.6, 45.79], [-3.27, -1.6, 44.36], [-2.2, -3.4, 41.35], [-1.13, -1.6, 39.92], [-3.24, -1.6, 38.48], [-2.2, -3.4, 35.46], [-1.13, -1.6, 34.03], [-3.24, -1.6, 32.59], [-2.19, -3.41, 29.6], [-1.09, -1.62, 28.2], [-3.18, -1.58, 26.69]], "largest_force_eV_per_A": 0.016}, "run_times": ["structure search with the learned potential PET-MAD and D3 (156 atoms): 183 s on 16 vCPUs (AMD EPYC).", "r²SCAN+rVV10 potentials and edges of a bulk crystal in our DFT code, 2 runs (2 to 3 atoms): 5 to 6 s each on 16 vCPUs (AMD EPYC).", "HSE06 band edges of a bulk crystal in our DFT code, 2 runs (2 to 3 atoms): 4 to 8 s each on 16 vCPUs (AMD EPYC).", "r²SCAN+rVV10 relaxation of a slab in our DFT code, 3 runs (60 to 156 atoms): 56 to 562 s each on 16 vCPUs (AMD EPYC, Intel Xeon).", "r²SCAN+rVV10 single point of a slab in our DFT code, 3 runs (60 to 156 atoms): 57 to 894 s each on 16 vCPUs (AMD EPYC, Intel Xeon)."]}